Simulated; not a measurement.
{"series": "Adsorption of HF on GaN(0001)", "what_changes": "how the surface is ended", "about": "These values are gathered from the members' own records, and the series may have further members that aren't given here. A pair of members is compared in the methods that have both. The methods disagree on it if two put it in opposite orders, each by more than any stated margin, and it's otherwise too close to tell if one is within that margin. Signs are counted likewise. A percentage is null where the mean size is within the margin. Agreement between methods doesn't show that they're right.", "quantities": [{"quantity": "adsorption energy, in eV", "methods_and_checks": ["Plane-wave PAW DFT, with one adsorbate in a periodic slab's cell. A learned potential proposed the poses, r²SCAN+rVV10 relaxed the best, and the other functionals took its lowest structure, which they relaxed again on metals and left as it was elsewhere, so another form may be lower in them. Each value is for the lowest structure found in which the adsorbate stays whole, counted from the clean slab and the free adsorbate, and is negative for binding. A member that reacted in every start, or in effect in its lowest structure, is missing. Reactions weren't searched for and no barrier was calculated, so a member with no remark on a lower product may be only metastable too. Members can also differ in their cell, as each one's coverage shows, and unlike surfaces in their slab's thickness and in how fully they're ended."], "members": [{"member": "GaN(0001), with three Cl for every four top Ga atoms", "note": "1.0 per nm²; F bonded to the surface's Ga at 1.96 Å, hydrogen-bonded; its class is unchecked against measurements; its own record has a doubt", "r²SCAN+rVV10": -0.53, "rev-vdW-DF2": -0.28, "RPBE-D3": -0.15, "HSE06-D3": -0.39, "ωB97M-V": -0.43}, {"member": "GaN(0001), with three F for every four top Ga atoms", "note": "1.0 per nm²; F bonded to the surface's Ga at 1.89 Å, hydrogen-bonded, with 1 F–H bond much stretched, with 2 Ga–F bonds of the slab opened; its class is unchecked against measurements; its own record has a doubt", "r²SCAN+rVV10": -1.31, "rev-vdW-DF2": -1.05, "RPBE-D3": -0.86, "HSE06-D3": -1.16, "ωB97M-V": -1.17}, {"member": "GaN(0001), with H on three in four of the top Ga atoms", "note": "1.0 per nm²; F bonded to the surface's Ga at 2.09 Å; its class is unchecked against measurements", "r²SCAN+rVV10": -0.88, "rev-vdW-DF2": -0.69, "RPBE-D3": -0.58, "HSE06-D3": -0.75, "ωB97M-V": -0.77}, {"member": "GaN(0001), with NH₂ on three in four of the top Ga atoms and NH₃ on the rest", "note": "1.0 per nm²; hydrogen-bonded; the search also met a lower product of a reaction, at -1.44 eV in r²SCAN+rVV10; its class is unchecked against measurements", "r²SCAN+rVV10": -0.53, "rev-vdW-DF2": -0.45, "RPBE-D3": -0.42, "HSE06-D3": -0.46, "ωB97M-V": -0.36}, {"member": "GaN(0001), with OH on three in four of the top Ga atoms and H₂O on the rest", "note": "1.0 per nm²; H bonded to the surface's O at 1.26 Å, hydrogen-bonded; counted from a metastable form of the clean slab; its class is unchecked against measurements", "r²SCAN+rVV10": -0.96, "rev-vdW-DF2": -0.9, "RPBE-D3": -0.71, "HSE06-D3": -0.9, "ωB97M-V": -0.8}], "agreement": {"margin": 0.05, "all methods": {"on_each_member's_sign": {"agree": 5, "disagree": 0}, "on_each_pair's_order": {"agree": 8, "disagree": 1, "too_close_to_tell": 1}}, "rev-vdW-DF2 against r²SCAN+rVV10": {"on_each_member's_sign": {"agree": 5, "disagree": 0}, "on_each_pair's_order": {"agree": 9, "disagree": 0, "too_close_to_tell": 1}, "mean_difference": 0.168, "mean_absolute_difference_as_percent_of_the_mean_size": 20.0, "mean_absolute_difference_in_changes_between_members_as_percent_of_their_mean_size": 28.6}, "RPBE-D3 against r²SCAN+rVV10": {"on_each_member's_sign": {"agree": 5, "disagree": 0}, "on_each_pair's_order": {"agree": 9, "disagree": 0, "too_close_to_tell": 1}, "mean_difference": 0.298, "mean_absolute_difference_as_percent_of_the_mean_size": 35.4, "mean_absolute_difference_in_changes_between_members_as_percent_of_their_mean_size": 40.7}, "HSE06-D3 against r²SCAN+rVV10": {"on_each_member's_sign": {"agree": 5, "disagree": 0}, "on_each_pair's_order": {"agree": 9, "disagree": 0, "too_close_to_tell": 1}, "mean_difference": 0.11, "mean_absolute_difference_as_percent_of_the_mean_size": 13.1, "mean_absolute_difference_in_changes_between_members_as_percent_of_their_mean_size": 12.6}, "ωB97M-V against r²SCAN+rVV10": {"on_each_member's_sign": {"agree": 5, "disagree": 0}, "on_each_pair's_order": {"agree": 8, "disagree": 0, "too_close_to_tell": 2}, "mean_difference": 0.136, "mean_absolute_difference_as_percent_of_the_mean_size": 16.2, "mean_absolute_difference_in_changes_between_members_as_percent_of_their_mean_size": 9.5}}}]}